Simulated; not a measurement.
{"material": "I4₁/a SrWO₄(101) on R3m MoS₂(0001)", "family": "junctions of semiconductors and insulators", "design": {"substrate": "MoS2 R3m", "film": "SrWO4", "fit": 1}, "method": "One abrupt interface between two stoichiometric slabs in vacuum, at 0 K, with the film strained to the substrate. Indices are on the axes of each space group's standard setting. Each crystal was relaxed beforehand in r²SCAN+rVV10 in VASP. The learned potential PET-MAD ranked its faces and endings, and with D3 chose the arrangement, and but for magnetic metals and some other magnets set the film's thinning and inner displacements and each slab's far face, which DFT holds as they are. r²SCAN+rVV10 in our DFT code (PAW, 480 eV, dipole correction) relaxed up to 6 Å on each side of the interface, and the same atoms of each slab alone, for up to three pairs of endings. The values are those of the pair with the highest work of separation less the cost of its two cuts, which is the potential's less what the bare slabs gain in DFT. Band edges are those of the unstrained bulk crystals in HSE06, plus any spin–orbit shift from r²SCAN in VASP, lined up by the atoms' potentials in each slab's middle, and followed to the interface along any field there.", "check_against_measurements": {"summary": "The valence offsets were compared with published measurements on 103 pairs, whatever face was measured, and the conduction offsets on 40, many of them derived from measured gaps. They were 0.91 and 0.93 eV off (root mean square). Half of the valence offsets were within 0.38 eV, but 19 missed by over 1 eV, and the worst by 3.9 eV. Sorted afterwards, those with a face that is said to be made neutral by a partly filled plane, or with a warning of a field, did no better than predicting no change, and those with a gap of over 6 eV were about 1.2 eV off. The work and the dipole are unchecked. About a fifth of the library was added after this comparison: most of its magnets, ordered alloys and semimetals, every crystal of over 24 atoms, and those with Pr, Nd or a noble gas.", "properties": {"valence offset": {"bar": "missed, with a mean error in a change of 0.92 eV, against a bar of 0.35 and 1.76 for predicting no change", "least_change_taken_as_resolved": "0.95 eV"}, "conduction offset": {"bar": "missed, with a mean error in a change of 0.70 eV, against a bar of 0.35 and 1.42 for predicting no change", "least_change_taken_as_resolved": "0.95 eV"}}}, "known_limit": "Our DFT code often warns that a k-mesh, which is shifted off Γ, lacks the crystal's symmetry. For 107 bulk crystals with that warning, the HSE06 gaps were within 0.1 eV of VASP's. Its effect on the slabs is untested.", "warnings": ["Nothing tests how far the two crystals would react in time, or whether this interface could be grown. Other faces, endings or oxygen contents can give very different values."], "substrate": {"formula": "MoS2", "space_group": "R3m", "lattice_lengths_A": [3.178, 3.178, 18.608], "face": "(0001)", "cells_in_the_ending": 1, "outer_planes_before_relaxing": "S, Mo at 1.6 Å", "on_the_relaxed_bare_face": "each element's outermost atom lies at a depth of 0.0 Å for S and 1.6 Å for Mo", "hse06_gap_eV": 1.41, "r2scan_rvv10_gap_without_spin_orbit_coupling_eV": 1.02, "spin_orbit_coupling_included": true, "bare_ionisation_energy_eV": 5.74, "bare_electron_affinity_eV": 4.33}, "film": {"formula": "SrWO4", "space_group": "I4_1/a", "lattice_lengths_A": [5.406, 5.406, 11.843], "face": "(101)", "cells_in_the_ending": 1, "outer_planes_before_relaxing": "SrO, O at 0.5 Å, O at 0.9 Å, WO at 1.4 Å", "on_the_relaxed_bare_face": "each element's outermost atom lies at a depth of 0.0 Å for O, 0.3 Å for Sr and 1.2 Å for W", "note": "The lattice lengths are the unstrained crystal's, and the bare levels the strained film's.", "hse06_gap_eV": 5.95, "r2scan_rvv10_gap_without_spin_orbit_coupling_eV": 4.91, "spin_orbit_coupling_included": true, "bare_ionisation_energy_eV": 6.7, "bare_electron_affinity_eV": 0.76}, "fit": "2 cells of SrWO₄(101) on 8 of MoS₂(0001), with [010] along [10-10], in 70.0 Å² and 192 atoms; the film is strained by +1.8% and −2.4% in the plane and +0.4% along its normal", "values": {"valence_offset_eV": -1.19, "conduction_offset_eV": 3.35, "work_of_separation_J_per_m2": 0.33, "shortest_distance_across_A": 2.85, "interface_dipole_eV": -0.22, "alignment": "straddling (type I), with the lower conduction edge in MoS₂ and the higher valence edge in MoS₂"}, "standard_errors": {}, "definitions": {"valence_offset_eV": "The film's valence edge less the substrate's.", "conduction_offset_eV": "The film's conduction edge less the substrate's.", "work_of_separation_J_per_m2": "The energy to part the interface into two relaxed slabs, with the film still strained.", "shortest_distance_across_A": "The shortest distance between an atom of the substrate and one of the film.", "interface_dipole_eV": "How far joining raises the film's levels against the substrate's, from where a common vacuum level puts them."}, "search": ["the learned potential PET-MAD, with D3's dispersion, relaxed 32 placings, and has a work of separation of 0.45 J/m² for this one", "MoS₂ ends, before relaxing and in one cell of its face, in S, Mo at 1.6 Å", "SrWO₄ ends, before relaxing and in one cell of its face, in SrO, O at 0.5 Å, O at 0.9 Å, WO at 1.4 Å"], "other_endings": [], "bonding": "shortest distance across 2.85 Å (O–S, the film's atom first); contacts within 1.17 times their covalent radii and 0.7 Å of both atoms' shortest: Sr–S 5.7 per nm² at 3.14–3.47 Å", "structure": {"cell_A": [[0.0, 5.504, 0.0], [-12.71, 0.0, 0.0], [0.0, 0.0, 56.0]], "symbols": "S Mo S S Mo S S Mo S S Mo S S Mo S S Mo S S Mo S S Mo S S Mo S S Mo S S Mo S S Mo S S Mo S S Mo S S Mo S S Mo S S Mo S S Mo S S Mo S S Mo S S Mo S S Mo S S Mo S S Mo S S Mo S S Mo S S Mo S S Mo S S Mo S S Mo S S Mo S S Mo S Sr O O O W O O W O O O Sr Sr O O O W O O W O O O Sr Sr O O O W O O W O O O Sr Sr O O O W O O W O O O Sr Sr O O O W O O W O O O Sr Sr O O O W O O W O O O Sr Sr O O O W O O W O O O Sr Sr O O O W O O W O O O Sr", "substrate_atoms": 96, "positions_from_the_learned_potential_A": [[-7.95, 0.93, 6.58], [-7.95, 2.76, 8.14], [-7.95, 0.93, 9.69], [-9.53, 0.0, 12.73], [-9.53, 1.83, 14.28], [-9.53, 0.0, 15.84], [-9.53, 1.83, 18.93], [-7.94, 0.92, 20.48], [-9.53, 1.83, 22.04], [-7.97, 0.92, 25.04], [-7.96, 2.75, 26.59], [-7.93, 0.92, 28.16], [-9.53, 3.68, 6.58], [-9.54, 0.01, 8.14], [-9.53, 3.68, 9.69], [-11.12, 2.75, 12.73], [-11.12, 4.59, 14.28], [-11.12, 2.75, 15.84], [-11.12, 4.59, 18.93], [-9.53, 3.67, 20.48], [-11.12, 4.59, 22.04], [-9.56, 3.68, 25.06], [-9.53, 5.5, 26.63], [-9.52, 3.67, 28.18], [-4.77, 0.93, 6.58], [-4.77, 2.76, 8.14], [-4.77, 0.93, 9.69], [-6.36, 0.0, 12.73], [-6.36, 1.83, 14.28], [-6.36, 0.0, 15.84], [-6.36, 1.83, 18.93], [-4.77, 0.92, 20.48], [-6.36, 1.83, 22.04], [-4.77, 0.91, 25.02], [-4.76, 2.74, 26.57], [-4.79, 0.91, 28.12], [-6.36, 3.68, 6.58], [-6.36, 0.01, 8.14], [-6.36, 3.68, 9.69], [-7.94, 2.75, 12.73], [-7.94, 4.59, 14.28], [-7.94, 2.75, 15.84], [-7.94, 4.59, 18.93], [-6.36, 3.67, 20.48], [-7.94, 4.59, 22.04], [-6.37, 3.67, 25.03], [-6.37, 0.01, 26.57], [-6.35, 3.68, 28.11], [-1.59, 0.93, 6.58], [-1.59, 2.76, 8.14], [-1.59, 0.93, 9.69], [-3.18, 0.0, 12.73], [-3.18, 1.83, 14.28], [-3.18, 0.0, 15.84], [-3.18, 1.83, 18.93], [-1.59, 0.92, 20.48], [-3.18, 1.83, 22.04], [-1.59, 0.92, 25.07], [-1.61, 2.76, 26.62], [-1.63, 0.93, 28.17], [-3.18, 3.68, 6.58], [-3.18, 0.01, 8.14], [-3.18, 3.68, 9.69], [-4.77, 2.75, 12.73], [-4.77, 4.59, 14.28], [-4.77, 2.75, 15.84], [-4.77, 4.59, 18.93], [-3.18, 3.67, 20.48], [-4.77, 4.59, 22.04], [-3.17, 3.67, 25.04], [-3.19, 5.49, 26.59], [-3.2, 3.67, 28.16], [-11.12, 0.93, 6.58], [-11.12, 2.76, 8.14], [-11.12, 0.93, 9.69], [-0.0, 0.0, 12.73], [-0.0, 1.83, 14.28], [-12.71, 0.0, 15.84], [-0.0, 1.83, 18.93], [-11.12, 0.92, 20.48], [-12.71, 1.83, 22.04], [-11.13, 0.92, 25.09], [-11.13, 2.76, 26.65], [-11.12, 0.92, 28.2], [-0.0, 3.68, 6.58], [-0.0, 0.01, 8.14], [-0.0, 3.68, 9.69], [-1.59, 2.75, 12.73], [-1.59, 4.59, 14.28], [-1.59, 2.75, 15.84], [-1.59, 4.59, 18.93], [-0.0, 3.67, 20.48], [-1.59, 4.59, 22.04], [-0.01, 3.67, 25.08], [-0.02, 0.0, 26.64], [-0.03, 3.67, 28.19], [-11.47, 2.89, 49.12], [-6.96, 1.76, 49.42], [-9.17, 3.52, 48.98], [-10.11, 0.83, 48.48], [-7.73, 2.82, 48.22], [-6.63, 4.21, 47.9], [-11.63, 4.34, 47.16], [-10.4, 0.12, 46.9], [-8.13, 1.99, 46.67], [-9.0, 4.79, 46.17], [-10.95, 1.43, 45.8], [-6.7, 0.1, 45.67], [-9.3, 2.87, 44.46], [-11.38, 4.35, 44.37], [-6.95, 3.62, 43.97], [-7.85, 0.89, 43.56], [-11.9, 0.1, 43.21], [-10.7, 1.4, 42.9], [-9.45, 4.33, 42.3], [-8.25, 0.12, 42.0], [-12.3, 4.84, 41.64], [-6.84, 4.85, 41.24], [-8.75, 1.38, 40.84], [-10.84, 2.86, 40.74], [-7.11, 2.87, 39.52], [-9.19, 4.35, 39.43], [-11.11, 0.87, 39.03], [-12.01, 3.64, 38.63], [-9.7, 0.1, 38.27], [-8.5, 1.4, 37.97], [-7.26, 4.33, 37.36], [-12.41, 2.88, 37.06], [-10.11, 4.84, 36.71], [-11.0, 2.1, 36.3], [-6.59, 1.41, 35.95], [-8.67, 2.88, 35.76], [-11.29, 0.13, 34.57], [-7.01, 4.34, 34.48], [-8.98, 0.93, 34.09], [-9.86, 3.72, 33.63], [-7.57, 0.12, 33.36], [-12.7, 4.17, 33.06], [-11.38, 1.53, 32.36], [-10.23, 2.89, 32.07], [-7.87, 4.89, 31.78], [-8.8, 2.19, 31.32], [-10.95, 3.99, 30.88], [-0.12, 0.1, 31.01], [-5.12, 0.14, 49.12], [-0.61, 4.51, 49.42], [-2.82, 0.77, 48.98], [-3.76, 3.58, 48.48], [-1.38, 0.07, 48.22], [-0.27, 1.46, 47.9], [-5.28, 1.59, 47.16], [-4.05, 2.87, 46.9], [-1.78, 4.74, 46.67], [-2.64, 2.04, 46.17], [-4.6, 4.18, 45.8], [-0.34, 2.85, 45.67], [-2.95, 0.12, 44.46], [-5.03, 1.6, 44.37], [-0.59, 0.87, 43.97], [-1.49, 3.64, 43.56], [-5.54, 2.85, 43.21], [-4.34, 4.15, 42.9], [-3.1, 1.58, 42.3], [-1.89, 2.88, 42.0], [-5.95, 2.09, 41.64], [-0.48, 2.1, 41.24], [-2.4, 4.13, 40.84], [-4.48, 0.11, 40.74], [-0.76, 0.12, 39.52], [-2.84, 1.6, 39.43], [-4.76, 3.62, 39.03], [-5.65, 0.89, 38.63], [-3.35, 2.85, 38.27], [-2.15, 4.15, 37.97], [-0.9, 1.58, 37.36], [-6.05, 0.12, 37.06], [-3.75, 2.09, 36.71], [-4.65, 4.85, 36.3], [-0.23, 4.16, 35.95], [-2.3, 0.13, 35.77], [-4.92, 2.89, 34.58], [-0.64, 1.61, 34.49], [-2.61, 3.7, 34.08], [-3.47, 0.96, 33.68], [-1.2, 2.88, 33.34], [-6.37, 1.42, 33.11], [-5.01, 4.31, 32.38], [-3.84, 0.15, 32.11], [-1.52, 2.11, 31.79], [-2.41, 4.94, 31.34], [-4.55, 1.3, 30.98], [-6.49, 2.84, 31.09]], "relaxed_positions_A": [[-7.95, 0.93, 6.58], [-7.95, 2.76, 8.14], [-7.95, 0.93, 9.69], [-9.53, 0.0, 12.73], [-9.53, 1.83, 14.28], [-9.53, 0.0, 15.84], [-9.53, 1.83, 18.93], [-7.94, 0.92, 20.48], [-9.53, 1.83, 22.04], [-7.98, 0.91, 25.09], [-7.96, 2.74, 26.65], [-7.93, 0.91, 28.21], [-9.53, 3.68, 6.58], [-9.54, 0.01, 8.14], [-9.53, 3.68, 9.69], [-11.12, 2.75, 12.73], [-11.12, 4.59, 14.28], [-11.12, 2.75, 15.84], [-11.12, 4.59, 18.93], [-9.53, 3.67, 20.48], [-11.12, 4.59, 22.04], [-9.56, 3.66, 25.12], [-9.53, 5.49, 26.68], [-9.52, 3.65, 28.24], [-4.77, 0.93, 6.58], [-4.77, 2.76, 8.14], [-4.77, 0.93, 9.69], [-6.36, 0.0, 12.73], [-6.36, 1.83, 14.28], [-6.36, 0.0, 15.84], [-6.36, 1.83, 18.93], [-4.77, 0.92, 20.48], [-6.36, 1.83, 22.04], [-4.77, 0.9, 25.07], [-4.76, 2.73, 26.62], [-4.78, 0.9, 28.16], [-6.36, 3.68, 6.58], [-6.36, 0.01, 8.14], [-6.36, 3.68, 9.69], [-7.94, 2.75, 12.73], [-7.94, 4.59, 14.28], [-7.94, 2.75, 15.84], [-7.94, 4.59, 18.93], [-6.36, 3.67, 20.48], [-7.94, 4.59, 22.04], [-6.37, 3.65, 25.08], [-6.36, -0.0, 26.62], [-6.35, 3.67, 28.16], [-1.59, 0.93, 6.58], [-1.59, 2.76, 8.14], [-1.59, 0.93, 9.69], [-3.18, 0.0, 12.73], [-3.18, 1.83, 14.28], [-3.18, 0.0, 15.84], [-3.18, 1.83, 18.93], [-1.59, 0.92, 20.48], [-3.18, 1.83, 22.04], [-1.58, 0.91, 25.11], [-1.6, 2.75, 26.67], [-1.62, 0.91, 28.22], [-3.18, 3.68, 6.58], [-3.18, 0.01, 8.14], [-3.18, 3.68, 9.69], [-4.77, 2.75, 12.73], [-4.77, 4.59, 14.28], [-4.77, 2.75, 15.84], [-4.77, 4.59, 18.93], [-3.18, 3.67, 20.48], [-4.77, 4.59, 22.04], [-3.17, 3.65, 25.09], [-3.19, 5.48, 26.64], [-3.2, 3.66, 28.21], [-11.12, 0.93, 6.58], [-11.12, 2.76, 8.14], [-11.12, 0.93, 9.69], [0.0, 0.0, 12.73], [0.0, 1.83, 14.28], [-12.71, 0.0, 15.84], [0.0, 1.83, 18.93], [-11.12, 0.92, 20.48], [-12.71, 1.83, 22.04], [-11.13, 0.91, 25.14], [-11.12, 2.75, 26.7], [-11.12, 0.91, 28.25], [-0.0, 3.68, 6.58], [-0.0, 0.01, 8.14], [-0.0, 3.68, 9.69], [-1.59, 2.75, 12.73], [-1.59, 4.59, 14.28], [-1.59, 2.75, 15.84], [-1.59, 4.59, 18.93], [0.0, 3.67, 20.48], [-1.59, 4.59, 22.04], [0.0, 3.66, 25.13], [-0.01, -0.01, 26.69], [-0.02, 3.65, 28.24], [-11.46, 2.9, 49.12], [-6.95, 1.77, 49.42], [-9.16, 3.52, 48.99], [-10.1, 0.84, 48.49], [-7.72, 2.83, 48.23], [-6.62, 4.21, 47.9], [-11.62, 4.35, 47.17], [-10.39, 0.12, 46.9], [-8.12, 2.0, 46.68], [-8.99, 4.8, 46.17], [-10.94, 1.43, 45.81], [-6.69, 0.1, 45.68], [-9.29, 2.87, 44.46], [-11.37, 4.35, 44.37], [-6.94, 3.63, 43.98], [-7.83, 0.89, 43.57], [-11.88, 0.11, 43.21], [-10.68, 1.41, 42.91], [-9.44, 4.34, 42.3], [-8.23, 0.13, 42.0], [-12.29, 4.84, 41.65], [-6.83, 4.86, 41.25], [-8.74, 1.39, 40.84], [-10.83, 2.86, 40.75], [-7.1, 2.87, 39.53], [-9.18, 4.35, 39.44], [-11.1, 0.87, 39.04], [-12.0, 3.65, 38.63], [-9.69, 0.11, 38.28], [-8.49, 1.41, 37.97], [-7.25, 4.34, 37.37], [-12.4, 2.88, 37.06], [-10.1, 4.84, 36.71], [-10.99, 2.11, 36.31], [-6.59, 1.4, 35.94], [-8.66, 2.88, 35.79], [-11.27, 0.14, 34.61], [-7.01, 4.32, 34.47], [-8.98, 0.96, 34.09], [-9.83, 3.75, 33.6], [-7.56, 0.13, 33.38], [-12.67, 4.16, 33.09], [-11.35, 1.55, 32.37], [-10.24, 2.93, 32.06], [-7.85, 4.95, 31.78], [-8.81, 2.24, 31.28], [-10.98, 4.01, 30.86], [-0.13, 0.12, 31.1], [-5.11, 0.15, 49.12], [-0.6, 4.52, 49.42], [-2.8, 0.77, 48.99], [-3.75, 3.59, 48.49], [-1.37, 0.08, 48.23], [-0.26, 1.46, 47.9], [-5.26, 1.59, 47.17], [-4.04, 2.87, 46.9], [-1.76, 4.75, 46.68], [-2.63, 2.04, 46.17], [-4.59, 4.18, 45.81], [-0.33, 2.85, 45.68], [-2.94, 0.12, 44.46], [-5.02, 1.6, 44.37], [-0.58, 0.87, 43.98], [-1.48, 3.65, 43.57], [-5.53, 2.86, 43.21], [-4.33, 4.16, 42.91], [-3.08, 1.59, 42.3], [-1.88, 2.88, 42.0], [-5.94, 2.09, 41.65], [-0.47, 2.11, 41.25], [-2.39, 4.14, 40.84], [-4.47, 0.11, 40.75], [-0.74, 0.12, 39.53], [-2.83, 1.6, 39.44], [-4.75, 3.63, 39.04], [-5.64, 0.89, 38.63], [-3.34, 2.86, 38.28], [-2.14, 4.16, 37.97], [-0.89, 1.59, 37.37], [-6.04, 0.13, 37.06], [-3.74, 2.09, 36.71], [-4.63, 4.86, 36.31], [-0.23, 4.15, 35.93], [-2.29, 0.13, 35.8], [-4.9, 2.9, 34.63], [-0.63, 1.6, 34.48], [-2.61, 3.72, 34.08], [-3.44, 1.0, 33.67], [-1.2, 2.89, 33.36], [-6.33, 1.42, 33.15], [-5.0, 4.35, 32.41], [-3.84, 0.19, 32.12], [-1.51, 2.16, 31.79], [-2.43, 4.98, 31.32], [-4.57, 1.34, 30.98], [-6.5, 2.88, 31.2]], "largest_force_eV_per_A": 0.032}, "run_times": ["structure search with the learned potential PET-MAD and D3 (192 atoms): 466 s on 16 vCPUs (Intel Xeon).", "r²SCAN+rVV10 potentials and edges of a bulk crystal in our DFT code, 2 runs (3 to 12 atoms): 6 to 9 s each on 16 vCPUs (AMD EPYC).", "HSE06 band edges of a bulk crystal in our DFT code, 2 runs (3 to 12 atoms): 15 to 17 s each on 16 vCPUs (AMD EPYC, Intel Xeon).", "r²SCAN+rVV10 relaxation of a slab in our DFT code, 3 runs (96 to 192 atoms): 82 to 1,182 s each on 16 vCPUs (Intel Xeon).", "r²SCAN+rVV10 single point of a slab in our DFT code, 3 runs (96 to 192 atoms): 36 to 219 s each on 16 vCPUs (AMD EPYC, Intel Xeon)."]}